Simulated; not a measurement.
{"material": "AlN with La on 25% of the cation sites, with the dopants in quasi-random arrangement 4, stress-free", "wanted": "its permittivity, stiffness and piezoelectric constants", "series": ["AlN with 12 La on cation sites, in a cell of 48 formula units, stress-free: the dopants' arrangement changes", "AlN with 12 X on cation sites, in a cell of 48 formula units, with the dopants in quasi-random arrangement 4, stress-free: the element X changes", "AlN with n La on cation sites, in a cell of 48 formula units, with the dopants in quasi-random arrangement 4, stress-free: the number n changes"], "method": "Plane-wave PAW DFT, at 0 K, in a neutral periodic cell of 48 formula units, Al36La12N48, with a smooth cutoff centred at 570 eV. Structures were searched with the learned potential PET-MAD, and relaxed on the forces of r²SCAN+rVV10. The cations are in one fixed quasi-random arrangement. The cell's a and c are relaxed, and it keeps its hexagonal shape.", "phases": {"wurtzite": {"not_found": "It had 1 of its 24 columns turn over. It ended with a mean buckling of 0.59 Å, 0 columns flat, and its atoms 0.28 Å rms sideways from their sites."}}, "run_times": ["one phase's search with PET-MAD, and its r²SCAN+rVV10 relaxations, 2 runs (96 atoms): 333 to 340 s each on 8 vCPUs (Intel Xeon)."]}